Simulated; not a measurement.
{"material": "Pbam PbZrO₃(001) on I-42d AgAlS₂(101)", "family": "junctions of semiconductors and insulators", "design": {"substrate": "AgAlS2", "film": "PbZrO3", "fit": 1}, "method": "One abrupt interface between two stoichiometric slabs in vacuum, at 0 K, with the film strained to the substrate. Indices are on the axes of each space group's standard setting. Each crystal was relaxed beforehand in r²SCAN+rVV10 in VASP. The learned potential PET-MAD ranked its faces and endings, and with D3 chose the arrangement, and but for magnetic metals and some other magnets set the film's thinning and inner displacements and each slab's far face, which DFT holds as they are. r²SCAN+rVV10 in our DFT code (PAW, 480 eV, dipole correction) relaxed up to 6 Å on each side of the interface, and the same atoms of each slab alone, for up to three pairs of endings. The values are those of the pair with the highest work of separation less the cost of its two cuts, which is the potential's less what the bare slabs gain in DFT. Band edges are those of the unstrained bulk crystals in HSE06, plus any spin–orbit shift from r²SCAN in VASP, lined up by the atoms' potentials in each slab's middle, and followed to the interface along any field there.", "check_against_measurements": {"summary": "The valence offsets were compared with published measurements on 103 pairs, whatever face was measured, and the conduction offsets on 40, many of them derived from measured gaps. They were 0.91 and 0.93 eV off (root mean square). Half of the valence offsets were within 0.38 eV, but 19 missed by over 1 eV, and the worst by 3.9 eV. Sorted afterwards, those with a face that is said to be made neutral by a partly filled plane, or with a warning of a field, did no better than predicting no change, and those with a gap of over 6 eV were about 1.2 eV off. The work and the dipole are unchecked. About a fifth of the library was added after this comparison: most of its magnets, ordered alloys and semimetals, every crystal of over 24 atoms, and those with Pr, Nd or a noble gas.", "properties": {"valence offset": {"bar": "missed, with a mean error in a change of 0.92 eV, against a bar of 0.35 and 1.76 for predicting no change", "least_change_taken_as_resolved": "0.95 eV"}, "conduction offset": {"bar": "missed, with a mean error in a change of 0.70 eV, against a bar of 0.35 and 1.42 for predicting no change", "least_change_taken_as_resolved": "0.95 eV"}}}, "known_limit": "Our DFT code often warns that a k-mesh, which is shifted off Γ, lacks the crystal's symmetry. For 107 bulk crystals with that warning, the HSE06 gaps were within 0.1 eV of VASP's. Its effect on the slabs is untested.", "warnings": ["Only those faces of PbZrO₃ that have small cells were tried, so it may have one of lower energy.", "Nothing tests how far the two crystals would react in time, or whether this interface could be grown. Other faces, endings or oxygen contents can give very different values."], "substrate": {"formula": "AgAlS2", "space_group": "I-42d", "lattice_lengths_A": [5.707, 5.707, 10.278], "face": "(101)", "cells_in_the_ending": 1, "outer_planes_before_relaxing": "S, Al at 0.4 Å, S at 1.0 Å, Al at 1.7 Å", "on_the_relaxed_bare_face": "each element's outermost atom lies at a depth of 0.0 Å for S, 1.0 Å for Al and 2.8 Å for Ag", "hse06_gap_eV": 3.19, "r2scan_rvv10_gap_without_spin_orbit_coupling_eV": 2.51, "spin_orbit_coupling_included": true, "bare_ionisation_energy_eV": 6.98, "bare_electron_affinity_eV": 3.78}, "film": {"formula": "PbZrO3", "space_group": "Pbam", "lattice_lengths_A": [5.88, 11.804, 8.193], "face": "(001)", "cells_in_the_ending": 1, "outer_planes_before_relaxing": "O₄, Zr₄O₄ at 0.5 Å, Pb₄O₄ at 2.4 Å", "on_the_relaxed_bare_face": "each element's outermost atom lies at a depth of 0.0 Å for O, 0.6 Å for Zr and 2.4 Å for Pb", "note": "The lattice lengths are the unstrained crystal's, and the bare levels the strained film's.", "hse06_gap_eV": 3.53, "r2scan_rvv10_gap_without_spin_orbit_coupling_eV": 3.12, "spin_orbit_coupling_included": true, "bare_ionisation_energy_eV": 5.97, "bare_electron_affinity_eV": 2.43}, "fit": "1 cell of PbZrO₃(001) on 2 of AgAlS₂(101), with [100] along [010], in 67.1 Å² and 184 atoms; the film is strained by −0.4% and −2.9% in the plane and +1.3% along its normal", "values": {"valence_offset_eV": -1.05, "conduction_offset_eV": -0.71, "work_of_separation_J_per_m2": 1.51, "shortest_distance_across_A": 1.76, "interface_dipole_eV": -2.06, "alignment": "staggered (type II), with the lower conduction edge in PbZrO₃ and the higher valence edge in AgAlS₂"}, "standard_errors": {"work_of_separation_J_per_m2": 0.01, "valence_offset_eV": 0.02, "conduction_offset_eV": 0.02, "interface_dipole_eV": 0.02}, "definitions": {"valence_offset_eV": "The film's valence edge less the substrate's.", "conduction_offset_eV": "The film's conduction edge less the substrate's.", "work_of_separation_J_per_m2": "The energy to part the interface into two relaxed slabs, with the film still strained.", "shortest_distance_across_A": "The shortest distance between an atom of the substrate and one of the film.", "interface_dipole_eV": "How far joining raises the film's levels against the substrate's, from where a common vacuum level puts them.", "standard_errors": "Rough allowances for tied endings, a field in a slab, charge in r²SCAN's bands or a semimetal's gap on the k-mesh. They aren't statistical, and leave out the method's own error."}, "search": ["the learned potential PET-MAD, with D3's dispersion, relaxed 64 placings of 6 pairs of endings, and has a work of separation of 1.50 J/m² for this one", "AgAlS₂ ends, before relaxing and in one cell of its face, in S, Al at 0.4 Å, S at 1.0 Å, Al at 1.7 Å", "PbZrO₃ ends, before relaxing and in one cell of its face, in O₄, Zr₄O₄ at 0.5 Å, Pb₄O₄ at 2.4 Å"], "other_endings": ["in the same DFT with PbZrO₃ ending in Zr₄O₄, O₄ at 0.5 Å, Pb₄O₄ at 2.3 Å, which ranks 0.03 J/m² behind: valence offset −1.02 eV, conduction offset −0.68 eV, dipole −2.10 eV and work of separation 1.50 J/m², with a bare ionisation energy of 5.90 eV for PbZrO₃ and O–Al nearest across (its joined cell's furthest atom, of O, moved 0.64 Å)", "in the same DFT with AgAlS₂ ending in Ag, S at 0.6 Å, Ag at 1.2 Å, S at 2.1 Å, which ranks 0.75 J/m² behind: valence offset −0.67 eV, conduction offset −0.33 eV, dipole −1.34 eV and work of separation 0.77 J/m², with a bare ionisation energy of 6.63 eV for AgAlS₂ and O–Ag nearest across (its joined cell's furthest atom, of Ag, moved 1.51 Å; less sure, for a rearranged joined cell)", "another pair of endings ties with the first, in this ranking or in the potential's alone, so its values could have come first"], "bonding": "shortest distance across 1.76 Å (O–Al, the film's atom first); contacts within 1.17 times their covalent radii and 0.7 Å of both atoms' shortest: O–Al 3.0 per nm² at 1.76–1.77 Å, Zr–S 4.5 per nm² at 2.59–2.96 Å", "structure": {"cell_A": [[5.708, 0.0, 0.0], [0.0, 11.756, 0.0], [0.0, 0.0, 57.6]], "symbols": "Ag S Ag S Al S Al S Ag S Ag S Al S Al S Ag S Ag S Al S Al S Ag S Ag S Al S Al S Ag S Ag S Al S Al S Ag S Ag S Al S Al S Ag S Ag S Al S Al S Ag S Ag S Al S Al S Pb Pb Pb Pb O O O O O O O O Zr Zr Zr Zr O O O O Pb Pb Pb Pb O O O O O O O O Zr Zr Zr Zr O O O O Pb Pb Pb Pb O O O O O O O O Zr Zr Zr Zr O O O O Pb Pb Pb Pb O O O O O O O O Zr Zr Zr Zr O O O O Pb Pb Pb Pb O O O O O O O O Zr Zr Zr Zr O O O O Pb Pb Pb Pb O O O O O O O O Zr Zr Zr Zr O O O O", "substrate_atoms": 64, "positions_from_the_learned_potential_A": [[0.2, 1.15, 7.36], [2.0, 2.58, 6.88], [0.3, 3.89, 8.14], [4.16, 0.29, 8.69], [2.78, 2.11, 8.9], [4.01, 3.88, 9.63], [2.86, 5.72, 10.28], [1.43, 1.53, 10.66], [5.69, 3.45, 11.5], [1.68, 5.26, 12.14], [2.85, 1.2, 12.76], [4.28, 3.14, 13.6], [2.85, 4.83, 14.01], [1.18, 0.77, 14.63], [0.0, 2.58, 15.25], [1.43, 4.28, 15.66], [2.85, 0.34, 16.5], [4.53, 2.15, 17.13], [2.85, 3.97, 17.75], [1.43, 0.03, 18.59], [0.0, 1.72, 19.0], [1.18, 3.54, 19.62], [0.0, 5.35, 20.24], [4.32, 1.14, 20.7], [2.84, 3.05, 21.51], [4.52, 4.9, 22.08], [5.52, 0.72, 22.98], [1.39, 2.68, 23.56], [0.04, 4.46, 23.91], [3.85, 0.3, 24.91], [2.8, 2.32, 25.28], [4.31, 3.99, 25.54], [3.05, 7.03, 7.36], [4.86, 8.45, 6.88], [3.15, 9.77, 8.14], [1.3, 6.16, 8.69], [5.63, 7.99, 8.9], [1.15, 9.76, 9.63], [0.0, 11.6, 10.28], [4.29, 7.41, 10.66], [2.83, 9.33, 11.5], [4.53, 11.14, 12.14], [5.71, 7.08, 12.76], [1.43, 9.01, 13.6], [0.0, 10.71, 14.01], [4.03, 6.64, 14.63], [2.85, 8.46, 15.25], [4.28, 10.15, 15.66], [0.0, 6.21, 16.5], [1.68, 8.03, 17.13], [5.71, 9.85, 17.75], [4.28, 5.91, 18.59], [2.85, 7.6, 19.0], [4.03, 9.42, 19.62], [2.85, 11.23, 20.24], [1.36, 7.1, 20.61], [5.64, 9.03, 21.61], [1.66, 10.84, 22.1], [2.64, 6.51, 22.68], [4.05, 8.47, 23.52], [2.75, 10.27, 23.99], [1.23, 6.16, 24.73], [5.52, 7.86, 25.13], [0.94, 9.82, 25.22], [0.29, 6.08, 50.39], [4.03, 9.39, 50.72], [3.14, 3.67, 50.39], [1.17, 0.37, 50.72], [0.42, 10.05, 50.24], [3.66, 5.87, 50.4], [3.27, 11.46, 50.24], [0.81, 3.88, 50.4], [4.54, 8.17, 48.81], [1.69, 1.59, 48.8], [4.58, 2.18, 48.56], [1.71, 7.57, 48.56], [3.47, 0.45, 48.29], [0.54, 3.33, 48.41], [3.39, 6.42, 48.41], [0.61, 9.3, 48.28], [4.85, 10.82, 47.76], [5.3, 5.25, 48.28], [2.45, 4.5, 48.28], [2.0, 10.69, 47.76], [0.45, 6.3, 46.27], [3.61, 9.33, 46.27], [3.3, 3.46, 46.27], [0.76, 0.43, 46.27], [0.32, 8.81, 46.25], [3.72, 6.6, 46.33], [3.17, 0.94, 46.25], [0.87, 3.15, 46.33], [5.08, 5.03, 44.48], [4.68, 10.6, 44.48], [1.83, 10.91, 44.48], [2.23, 4.72, 44.48], [0.57, 3.41, 44.2], [3.48, 0.47, 44.2], [0.63, 9.29, 44.2], [3.43, 6.34, 44.2], [4.88, 1.94, 44.02], [2.02, 7.81, 44.02], [4.88, 7.82, 43.78], [2.03, 1.94, 43.78], [0.39, 6.4, 42.13], [3.67, 9.25, 42.13], [3.24, 3.36, 42.13], [0.82, 0.51, 42.13], [0.48, 9.66, 42.13], [3.57, 5.97, 42.13], [3.34, 0.09, 42.13], [0.72, 3.79, 42.13], [4.88, 7.82, 40.48], [2.03, 1.94, 40.48], [4.88, 1.94, 40.24], [2.02, 7.81, 40.24], [3.48, 0.47, 40.06], [0.57, 3.41, 40.06], [3.43, 6.34, 40.06], [0.63, 9.29, 40.06], [4.68, 10.59, 39.78], [5.08, 5.03, 39.78], [2.23, 4.72, 39.78], [1.82, 10.91, 39.78], [0.43, 6.32, 37.98], [3.63, 9.32, 37.98], [3.28, 3.44, 37.98], [0.78, 0.44, 37.98], [0.32, 8.92, 37.98], [3.73, 6.72, 37.98], [3.18, 0.84, 37.98], [0.88, 3.04, 37.98], [5.08, 5.03, 36.18], [4.68, 10.6, 36.18], [1.83, 10.91, 36.18], [2.23, 4.72, 36.18], [0.57, 3.41, 35.9], [3.48, 0.47, 35.9], [0.63, 9.29, 35.9], [3.43, 6.34, 35.9], [4.88, 1.94, 35.72], [2.02, 7.81, 35.72], [4.88, 7.82, 35.48], [2.03, 1.94, 35.48], [0.39, 6.4, 33.83], [3.67, 9.25, 33.83], [3.24, 3.36, 33.83], [0.82, 0.51, 33.83], [0.48, 9.66, 33.83], [3.57, 5.97, 33.83], [3.34, 0.09, 33.83], [0.72, 3.79, 33.83], [4.88, 7.82, 32.18], [2.03, 1.94, 32.18], [4.89, 1.94, 31.92], [2.03, 7.81, 31.95], [3.47, 0.46, 31.77], [0.59, 3.41, 31.77], [3.45, 6.35, 31.77], [0.62, 9.29, 31.77], [4.69, 10.62, 31.5], [5.08, 5.02, 31.48], [2.23, 4.73, 31.47], [1.84, 10.89, 31.51], [0.57, 6.28, 29.69], [3.55, 9.3, 29.72], [3.35, 3.47, 29.66], [0.67, 0.46, 29.7], [0.26, 8.88, 29.71], [3.76, 6.75, 29.65], [3.14, 0.87, 29.68], [0.92, 3.02, 29.65], [5.08, 4.99, 28.17], [4.67, 10.59, 27.98], [1.84, 10.89, 28.05], [2.18, 4.81, 27.94], [0.53, 3.39, 27.68], [3.49, 0.42, 27.71], [0.67, 9.29, 27.73], [3.46, 6.34, 27.67], [4.97, 1.82, 27.79], [2.08, 7.83, 27.74], [4.93, 7.73, 26.8], [2.11, 2.08, 26.88]], "relaxed_positions_A": [[0.2, 1.15, 7.36], [2.0, 2.58, 6.88], [0.3, 3.89, 8.14], [4.16, 0.29, 8.69], [2.78, 2.11, 8.9], [4.01, 3.88, 9.63], [2.86, 5.72, 10.28], [1.43, 1.53, 10.66], [5.69, 3.45, 11.5], [1.68, 5.26, 12.14], [2.85, 1.2, 12.76], [4.28, 3.14, 13.6], [2.85, 4.83, 14.01], [1.18, 0.77, 14.63], [0.0, 2.58, 15.25], [1.43, 4.28, 15.66], [2.85, 0.34, 16.5], [4.53, 2.15, 17.13], [2.85, 3.97, 17.75], [1.43, 0.03, 18.59], [0.0, 1.72, 19.0], [1.18, 3.54, 19.62], [0.0, 5.35, 20.24], [4.31, 1.14, 20.69], [2.84, 3.06, 21.51], [4.52, 4.91, 22.08], [5.51, 0.72, 22.96], [1.38, 2.67, 23.57], [0.03, 4.45, 23.91], [3.87, 0.29, 24.92], [2.79, 2.3, 25.27], [4.3, 3.99, 25.55], [3.05, 7.03, 7.36], [4.86, 8.45, 6.88], [3.15, 9.77, 8.14], [1.3, 6.16, 8.69], [5.63, 7.99, 8.9], [1.15, 9.76, 9.63], [0.0, 11.6, 10.28], [4.29, 7.41, 10.66], [2.83, 9.33, 11.5], [4.53, 11.14, 12.14], [5.71, 7.08, 12.76], [1.43, 9.01, 13.6], [0.0, 10.71, 14.01], [4.03, 6.64, 14.63], [2.85, 8.46, 15.25], [4.28, 10.15, 15.66], [0.0, 6.21, 16.5], [1.68, 8.03, 17.13], [5.71, 9.85, 17.75], [4.28, 5.91, 18.59], [2.85, 7.6, 19.0], [4.03, 9.42, 19.62], [2.85, 11.23, 20.24], [1.36, 7.1, 20.62], [5.64, 9.04, 21.6], [1.66, 10.84, 22.1], [2.61, 6.51, 22.71], [4.05, 8.47, 23.53], [2.76, 10.26, 23.98], [1.22, 6.14, 24.77], [5.52, 7.87, 25.14], [0.97, 9.82, 25.23], [0.29, 6.08, 50.39], [4.04, 9.39, 50.72], [3.15, 3.67, 50.4], [1.18, 0.36, 50.72], [0.43, 10.05, 50.24], [3.66, 5.87, 50.4], [3.27, 11.46, 50.24], [0.82, 3.88, 50.4], [4.55, 8.17, 48.81], [1.7, 1.58, 48.81], [4.58, 2.17, 48.57], [1.72, 7.57, 48.56], [3.47, 0.45, 48.29], [0.55, 3.33, 48.41], [3.4, 6.42, 48.41], [0.62, 9.3, 48.29], [4.86, 10.82, 47.76], [5.31, 5.25, 48.29], [2.46, 4.5, 48.29], [2.01, 10.68, 47.77], [0.45, 6.3, 46.27], [3.61, 9.33, 46.28], [3.31, 3.45, 46.27], [0.76, 0.43, 46.28], [0.33, 8.81, 46.25], [3.73, 6.59, 46.34], [3.18, 0.94, 46.26], [0.88, 3.15, 46.34], [5.09, 5.03, 44.48], [4.69, 10.6, 44.48], [1.84, 10.91, 44.48], [2.24, 4.72, 44.49], [0.58, 3.41, 44.2], [3.49, 0.46, 44.2], [0.63, 9.29, 44.2], [3.43, 6.34, 44.2], [4.89, 1.94, 44.03], [2.03, 7.81, 44.02], [4.88, 7.82, 43.78], [2.03, 1.93, 43.78], [0.39, 6.39, 42.14], [3.68, 9.24, 42.13], [3.25, 3.36, 42.13], [0.82, 0.51, 42.13], [0.48, 9.66, 42.13], [3.58, 5.97, 42.13], [3.34, 0.09, 42.13], [0.73, 3.79, 42.13], [4.88, 7.82, 40.49], [2.04, 1.94, 40.48], [4.89, 1.94, 40.25], [2.03, 7.81, 40.24], [3.49, 0.46, 40.06], [0.58, 3.41, 40.06], [3.43, 6.34, 40.07], [0.63, 9.29, 40.06], [4.68, 10.59, 39.79], [5.09, 5.03, 39.78], [2.24, 4.72, 39.79], [1.83, 10.91, 39.79], [0.43, 6.31, 37.98], [3.64, 9.31, 37.98], [3.29, 3.44, 37.99], [0.79, 0.44, 37.98], [0.33, 8.92, 37.98], [3.74, 6.71, 37.98], [3.18, 0.83, 37.99], [0.88, 3.04, 37.99], [5.09, 5.03, 36.19], [4.69, 10.6, 36.18], [1.84, 10.91, 36.19], [2.24, 4.72, 36.19], [0.58, 3.41, 35.9], [3.49, 0.46, 35.9], [0.63, 9.29, 35.91], [3.43, 6.34, 35.9], [4.89, 1.94, 35.73], [2.03, 7.81, 35.72], [4.88, 7.82, 35.49], [2.03, 1.93, 35.48], [0.39, 6.39, 33.84], [3.68, 9.24, 33.83], [3.25, 3.36, 33.84], [0.82, 0.51, 33.83], [0.48, 9.66, 33.84], [3.58, 5.97, 33.84], [3.34, 0.09, 33.84], [0.73, 3.79, 33.84], [4.88, 7.82, 32.19], [2.04, 1.94, 32.19], [4.89, 1.95, 31.92], [2.04, 7.81, 31.95], [3.47, 0.46, 31.77], [0.6, 3.41, 31.77], [3.46, 6.34, 31.77], [0.63, 9.28, 31.78], [4.7, 10.62, 31.51], [5.1, 5.02, 31.49], [2.25, 4.72, 31.48], [1.84, 10.89, 31.51], [0.6, 6.28, 29.7], [3.55, 9.29, 29.72], [3.37, 3.46, 29.66], [0.67, 0.45, 29.71], [0.27, 8.87, 29.71], [3.77, 6.74, 29.65], [3.14, 0.87, 29.68], [0.92, 3.02, 29.66], [5.1, 4.99, 28.18], [4.7, 10.6, 28.0], [1.86, 10.88, 28.07], [2.19, 4.8, 27.97], [0.55, 3.39, 27.68], [3.5, 0.42, 27.71], [0.68, 9.29, 27.74], [3.48, 6.34, 27.68], [4.97, 1.82, 27.8], [2.09, 7.82, 27.77], [4.94, 7.74, 26.81], [2.12, 2.07, 26.88]], "largest_force_eV_per_A": 0.061}, "run_times": ["structure search with the learned potential PET-MAD and D3 (184 atoms): 864 s on 16 vCPUs (AMD EPYC).", "r²SCAN+rVV10 potentials and edges of a bulk crystal in our DFT code, 2 runs (8 to 40 atoms): 5 to 16 s each on 16 vCPUs (AMD EPYC, Intel Xeon).", "HSE06 band edges of a bulk crystal in our DFT code (8 atoms): 9 s on 16 vCPUs (AMD EPYC).", "HSE06 band edges of a bulk crystal in our DFT code (40 atoms): 50 s on 60 vCPUs (AMD EPYC).", "r²SCAN+rVV10 relaxation of a slab in our DFT code, 7 runs (64 to 184 atoms): 44 to 775 s each on 16 vCPUs (AMD EPYC).", "r²SCAN+rVV10 single point of a slab in our DFT code, 7 runs (64 to 184 atoms): 21 to 282 s each on 16 vCPUs (AMD EPYC, Intel Xeon)."]}